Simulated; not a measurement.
{"material": "P-4m2 InGaP₂(001) [zincblende (100)] on Pa-3 PtP₂(100)", "family": "junctions of semiconductors and insulators", "design": {"substrate": "PtP2", "film": "InGaP2", "fit": 1}, "method": "One abrupt interface between two stoichiometric slabs in vacuum, at 0 K, with the film strained to the substrate. Indices are on the axes of each space group's standard setting. Each crystal was relaxed beforehand in r²SCAN+rVV10 in VASP. The learned potential PET-MAD ranked its faces and endings, and with D3 chose the arrangement, and but for magnetic metals and some other magnets set the film's thinning and inner displacements and each slab's far face, which DFT holds as they are. r²SCAN+rVV10 in our DFT code (PAW, 480 eV, dipole correction) relaxed up to 6 Å on each side of the interface, and the same atoms of each slab alone, for up to three pairs of endings. The values are those of the pair with the highest work of separation less the cost of its two cuts, which is the potential's less what the bare slabs gain in DFT. A further search with PET-MAD and D3 then tried InGaP₂(001) with endings that keep alternate atoms of a plane, as on a chessboard. Its best pair of endings was relaxed in the same way, with its next if that was within 0.5 J/m², unless the potential put them over 1.5 J/m² behind the first search's best. They're ranked against single points of the first search's leading pair on that build, whose relaxed bare substrate they use where they share it. In that ranking the cuts' costs are from the bare slabs' DFT energies. Any lead of under 0.4 J/m² then counts as a tie, as does one against a further pair that rests on the cost of a slab whose two faces are unlike. Band edges are those of the unstrained bulk crystals in HSE06, plus any spin–orbit shift, lined up by the atoms' potentials in each slab's middle, and followed to the interface along any field there. The spin–orbit shifts of PtP₂ are HSE06's own, on that build. They're how far the whole zone's edges move, against the mean potential, when the coupling is turned on. The spin–orbit shifts of InGaP₂ are from r²SCAN in VASP.", "check_against_measurements": {"summary": "The valence offsets were compared with published measurements on 103 pairs, whatever face was measured, and the conduction offsets on 40, many of them derived from measured gaps. They were 0.91 and 0.93 eV off (root mean square). Half of the valence offsets were within 0.38 eV, but 19 missed by over 1 eV, and the worst by 3.9 eV. Sorted afterwards, those with a face that is said to be made neutral by a partly filled plane, or with a warning of a field, did no better than predicting no change, and those with a gap of over 6 eV were about 1.2 eV off. The work and the dipole are unchecked. About a fifth of the library was added after this comparison: most of its magnets, ordered alloys and semimetals, every crystal of over 24 atoms, and those with Pr, Nd or a noble gas.", "properties": {"valence offset": {"bar": "missed, with a mean error in a change of 0.92 eV, against a bar of 0.35 and 1.76 for predicting no change", "least_change_taken_as_resolved": "0.95 eV"}, "conduction offset": {"bar": "missed, with a mean error in a change of 0.70 eV, against a bar of 0.35 and 1.42 for predicting no change", "least_change_taken_as_resolved": "0.95 eV"}}}, "warnings": ["Under this face, InGaP₂'s ordered cell has planes with unlike shares of In and Ga, where a random alloy's are alike. So its bare levels and the values belong to this ordering and ending, and needn't be the alloy's.", "InGaP₂ is a small ordered cell, which stands for a crystal whose mixed atoms are usually disordered. Its gap and band edges may differ from a random one's by a few tenths of an eV.", "Nothing tests how far the two crystals would react in time, or whether this interface could be grown. Other faces, endings or oxygen contents can give very different values."], "caution": "Some of these results are doubtful; see the notes after them.", "substrate": {"formula": "PtP2", "space_group": "Pa-3", "lattice_lengths_A": [5.713, 5.713, 5.713], "face": "(100)", "cells_in_the_ending": 1, "outer_planes_before_relaxing": "P₂, Pt₂ at 0.6 Å, P₂ at 1.3 Å, P₂ at 2.9 Å", "on_the_relaxed_bare_face": "each element's outermost atom lies at a depth of 0.0 Å for P and 0.7 Å for Pt", "hse06_gap_eV": 1.72, "r2scan_rvv10_gap_without_spin_orbit_coupling_eV": 1.41, "spin_orbit_coupling_included": true, "bare_ionisation_energy_eV": 6.09, "bare_electron_affinity_eV": 4.37}, "film": {"formula": "InGaP2", "space_group": "P-4m2", "lattice_lengths_A": [3.985, 3.985, 5.709], "face": "(001)", "cells_in_the_ending": 2, "outer_planes_before_relaxing": "P, Ga₂ at 1.3 Å, P₂ at 2.6 Å", "on_the_relaxed_bare_face": "each element's outermost atom lies at a depth of 0.0 Å for P, 1.7 Å for Ga and 4.4 Å for In", "note": "The lattice lengths are the unstrained crystal's, and the bare levels the strained film's.", "hse06_gap_eV": 1.78, "r2scan_rvv10_gap_without_spin_orbit_coupling_eV": 1.39, "spin_orbit_coupling_included": true, "bare_ionisation_energy_eV": null, "bare_electron_affinity_eV": null}, "fit": "2 cells of InGaP₂(001) on 1 of PtP₂(100), with [110] along [010], in 32.6 Å² and 80 atoms; the film is strained by +1.4% and +1.4% in the plane and −1.4% along its normal", "values": {"valence_offset_eV": -0.12, "conduction_offset_eV": -0.06, "work_of_separation_J_per_m2": null, "shortest_distance_across_A": 2.12, "interface_dipole_eV": null, "alignment": "between types I and II, as the two conduction edges are nearly level"}, "standard_errors": {"work_of_separation_J_per_m2": null, "valence_offset_eV": 0.32, "conduction_offset_eV": 0.32, "interface_dipole_eV": null, "shortest_distance_across_A": 0.07}, "definitions": {"valence_offset_eV": "The film's valence edge less the substrate's.", "conduction_offset_eV": "The film's conduction edge less the substrate's.", "work_of_separation_J_per_m2": "The energy to part the interface into two relaxed slabs, with the film still strained.", "shortest_distance_across_A": "The shortest distance between an atom of the substrate and one of the film.", "interface_dipole_eV": "How far joining raises the film's levels against the substrate's, from where a common vacuum level puts them.", "standard_errors": "Rough allowances for tied endings, a field in a slab, charge in r²SCAN's bands or a semimetal's gap on the k-mesh. They aren't statistical, and leave out the method's own error."}, "search": ["PtP₂ ends, before relaxing and in one cell of its face, in P₂, Pt₂ at 0.6 Å, P₂ at 1.3 Å, P₂ at 2.9 Å", "InGaP₂(001) is made neutral by a partly filled outer plane, and ends, before relaxing and in 2 cells of its face, in P, Ga₂ at 1.3 Å, P₂ at 2.6 Å", "InGaP₂'s indices are on its ordered cell's axes, and its (001) is the (100) face of its parent zincblende"], "other_endings": null, "bonding": "shortest distance across 2.12 Å (P–P, the film's atom first); contacts within 1.17 times their covalent radii and 0.7 Å of both atoms' shortest: P–P 3.1 per nm² at 2.12 Å, P–Pt 3.1 per nm² at 2.42 Å, Ga–P 3.1 per nm² at 2.44 Å, Ga–Pt 3.1 per nm² at 2.58 Å", "structure": {"cell_A": [[5.713, 0.0, 0.0], [0.0, 5.713, 0.0], [0.0, 0.0, 60.48]], "symbols": "P P Pt Pt P P P P Pt Pt P P P P Pt Pt P P P P Pt Pt P P P P Pt Pt P P P P Pt Pt P P P P Pt Pt P P P P Pt Pt P P P In In P P Ga Ga P P In In P P Ga Ga P P In In P P Ga Ga P P In In P P Ga Ga P", "substrate_atoms": 48, "positions_from_the_learned_potential_A": [[3.55, 3.59, 7.85], [5.02, 0.73, 7.85], [5.67, 2.86, 8.53], [2.9, 0.0, 8.53], [2.22, 2.24, 8.95], [0.63, 5.1, 8.95], [3.49, 5.07, 10.68], [5.08, 2.22, 10.67], [0.0, 5.71, 11.29], [2.85, 2.85, 11.29], [2.22, 0.64, 11.89], [0.64, 3.49, 11.89], [3.48, 3.48, 13.5], [5.08, 0.63, 13.5], [0.0, 2.86, 14.13], [2.86, 0.0, 14.13], [2.23, 2.23, 14.75], [0.63, 5.08, 14.75], [3.48, 5.08, 16.36], [5.08, 2.23, 16.36], [0.0, 0.0, 16.98], [2.86, 2.86, 16.98], [2.23, 0.63, 17.61], [0.63, 3.48, 17.61], [3.48, 3.48, 19.21], [5.08, 0.63, 19.21], [0.0, 2.86, 19.84], [2.86, 0.0, 19.84], [2.23, 2.23, 20.47], [0.63, 5.08, 20.47], [3.48, 5.08, 22.07], [5.08, 2.23, 22.07], [0.0, 0.0, 22.7], [2.86, 2.86, 22.7], [2.23, 0.63, 23.32], [0.63, 3.48, 23.32], [3.5, 3.5, 24.89], [5.08, 0.63, 24.93], [0.01, 2.85, 25.55], [2.86, 0.0, 25.54], [2.23, 2.24, 26.09], [0.62, 5.08, 26.18], [3.49, 5.04, 27.81], [5.09, 2.2, 27.85], [5.67, 5.67, 28.45], [2.85, 2.82, 28.27], [2.12, 0.65, 28.87], [0.69, 3.52, 29.05], [0.11, 4.55, 52.63], [4.71, 3.39, 50.8], [1.25, 5.64, 50.79], [2.98, 4.51, 49.31], [0.12, 1.66, 49.31], [4.4, 0.24, 48.01], [1.56, 3.07, 48.01], [0.12, 4.51, 46.73], [2.98, 1.66, 46.73], [4.41, 3.08, 45.2], [1.55, 0.23, 45.2], [2.98, 4.51, 43.67], [0.12, 1.66, 43.67], [4.41, 0.23, 42.38], [1.55, 3.08, 42.38], [0.12, 4.51, 41.1], [2.98, 1.66, 41.1], [4.41, 3.08, 39.57], [1.55, 0.23, 39.57], [2.98, 4.51, 38.04], [0.12, 1.66, 38.04], [4.41, 0.23, 36.76], [1.55, 3.08, 36.76], [0.12, 4.51, 35.47], [2.98, 1.66, 35.47], [4.32, 3.14, 33.94], [1.62, 0.2, 33.95], [3.02, 4.58, 32.28], [0.06, 1.6, 32.57], [4.74, 0.24, 30.88], [1.37, 3.06, 31.34], [3.04, 1.75, 30.43]], "relaxed_positions_A": [[3.55, 3.59, 7.85], [5.02, 0.73, 7.85], [5.67, 2.86, 8.53], [2.9, 0.0, 8.53], [2.22, 2.24, 8.95], [0.63, 5.1, 8.95], [3.49, 5.07, 10.68], [5.08, 2.22, 10.67], [0.0, 5.71, 11.29], [2.85, 2.85, 11.29], [2.22, 0.64, 11.89], [0.64, 3.49, 11.89], [3.48, 3.48, 13.5], [5.08, 0.63, 13.5], [0.0, 2.86, 14.13], [2.86, 0.0, 14.13], [2.23, 2.23, 14.75], [0.63, 5.08, 14.75], [3.48, 5.08, 16.36], [5.08, 2.23, 16.36], [0.0, 0.0, 16.98], [2.86, 2.86, 16.98], [2.23, 0.63, 17.61], [0.63, 3.48, 17.61], [3.48, 3.48, 19.21], [5.08, 0.63, 19.21], [0.0, 2.86, 19.84], [2.86, 0.0, 19.84], [2.23, 2.23, 20.47], [0.63, 5.08, 20.47], [3.48, 5.08, 22.07], [5.08, 2.23, 22.07], [0.0, 0.0, 22.7], [2.86, 2.86, 22.7], [2.23, 0.63, 23.32], [0.63, 3.48, 23.32], [3.5, 3.49, 24.91], [5.08, 0.63, 24.93], [0.01, 2.85, 25.56], [2.86, -0.0, 25.55], [2.22, 2.23, 26.11], [0.62, 5.08, 26.19], [3.5, 5.05, 27.83], [5.09, 2.22, 27.85], [5.67, 5.69, 28.47], [2.85, 2.83, 28.28], [2.13, 0.68, 28.88], [0.68, 3.53, 29.07], [0.1, 4.56, 52.66], [4.71, 3.4, 50.83], [1.25, 5.65, 50.82], [2.97, 4.52, 49.34], [0.11, 1.67, 49.34], [4.39, 0.25, 48.04], [1.55, 3.08, 48.03], [0.11, 4.52, 46.75], [2.97, 1.66, 46.75], [4.4, 3.09, 45.23], [1.54, 0.23, 45.23], [2.97, 4.52, 43.7], [0.11, 1.66, 43.7], [4.4, 0.23, 42.41], [1.54, 3.09, 42.41], [0.11, 4.52, 41.12], [2.97, 1.66, 41.12], [4.4, 3.09, 39.6], [1.54, 0.23, 39.6], [2.97, 4.52, 38.07], [0.11, 1.66, 38.07], [4.4, 0.23, 36.78], [1.54, 3.09, 36.78], [0.11, 4.52, 35.5], [2.97, 1.66, 35.5], [4.3, 3.15, 33.96], [1.62, 0.2, 33.97], [3.02, 4.59, 32.28], [0.05, 1.6, 32.6], [4.77, 0.26, 30.88], [1.38, 3.06, 31.36], [3.06, 1.77, 30.45]], "largest_force_eV_per_A": 0.037}, "notes_on_the_results": {"warnings": ["Alone, the slab of PtP₂ has states deep in its gap, as a face that isn't fully reconstructed does. Its bare levels, the dipole and the work may therefore be far from a real surface's, and so may the line-up where the crystals hardly bond.", "Alone, the slab of InGaP₂ has states deep in its gap, as a face that isn't fully reconstructed does. Its bare levels, the dipole and the work may therefore be far from a real surface's, and so may the line-up where the crystals hardly bond.", "Another arrangement ties with the reported one, so its values could have come first.", "The comparison with measurements was made on an earlier build than this pair's runs, and wasn't repeated on theirs.", "The comparison with measurements had no search of the whole zone, and took every spin–orbit shift from r²SCAN, so it doesn't test how the edges of PtP₂ are found here."], "why_null": "Values of bare_ionisation_energy_eV, bare_electron_affinity_eV, work_of_separation_J_per_m2, interface_dipole_eV and other_endings that aren't known to be sound are left out."}, "run_times": ["structure search with the learned potential PET-MAD and D3 (80 atoms): 171 s on 16 vCPUs (AMD EPYC).", "r²SCAN+rVV10 potentials and edges of a bulk crystal in our DFT code, 2 runs (4 to 12 atoms): 4 to 5 s each on 16 vCPUs (AMD EPYC).", "HSE06 band edges of a bulk crystal in our DFT code, 2 runs (4 to 12 atoms): 7 to 8 s each on 16 vCPUs (AMD EPYC).", "r²SCAN+rVV10 relaxation of a slab in our DFT code, 5 runs (32 to 80 atoms): 20 to 341 s each on 16 vCPUs (AMD EPYC).", "r²SCAN+rVV10 single point of a slab in our DFT code, 5 runs (32 to 80 atoms): 14 to 61 s each on 16 vCPUs (AMD EPYC).", "structure search with the learned potential PET-MAD and D3 (80 atoms): 213 s on 16 vCPUs (AMD EPYC).", "r²SCAN+rVV10 single point of a slab in our DFT code, 3 runs (80 atoms): 66 to 86 s each on 16 vCPUs (AMD EPYC).", "r²SCAN+rVV10 single point of a slab in our DFT code, 4 runs (32 to 48 atoms): 19 to 44 s each on 8 vCPUs (AMD EPYC, Intel Xeon).", "potentials and band edges of a bulk crystal in our DFT code, in r²SCAN+rVV10, 2 runs (4 to 12 atoms): 6 to 7 s each on 16 vCPUs (Intel Xeon).", "r²SCAN+rVV10 relaxation of a slab in our DFT code, 2 runs (80 atoms): 188 to 316 s each on 16 vCPUs (AMD EPYC, Intel Xeon).", "r²SCAN+rVV10 relaxation of a slab in our DFT code, 2 runs (32 atoms): 78 to 107 s each on 8 vCPUs (AMD EPYC).", "energies of bare slabs, with their faces cut and relaxed, in the learned potential PET-MAD with D3, 2 runs (32 atoms): 24 s each on 4 vCPUs (AMD EPYC).", "HSE06 band edges of PtP₂, at listed points and over the zone, in our DFT code (12 atoms): 14 s on 16 vCPUs (AMD EPYC).", "HSE06 band edges of PtP₂ over the zone, without and with spin–orbit coupling, each started from r²SCAN, in our DFT code (12 atoms): 183 s on 16 vCPUs (Intel Xeon).", "HSE06 band edges of InGaP₂, at listed points and over the zone, in our DFT code (4 atoms): 10 s on 16 vCPUs (Intel Xeon)."]}